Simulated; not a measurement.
{"series": "Wet etching by H₂O₂ with F⁻, as an oxidant, with 3 further water molecules: Si–H, with H or OH on the centre", "what_changes": "the number of OH groups on the centre", "about": "These values are gathered from the members' own records, and the series may have further members that aren't given here. A pair of members is compared in the methods that have both. The methods disagree on it if two put it in opposite orders, each by more than any stated margin, and it's otherwise too close to tell if one is within that margin. Signs are counted likewise. A percentage is null where the mean size is within the margin. Agreement between methods doesn't show that they're right.", "quantities": [{"quantity": "the free-energy barrier at 25 °C, in kJ/mol, as the largest rise from the separate reactants, their complex or an intermediate", "methods_and_checks": ["Each cluster is a free molecule, whose name gives the bond that breaks after a dash, or as atoms 1 and 2 of its SMILES, and one step's rate isn't a film's etch rate. The functionals' values are def2-TZVPD single points by PySCF 2.15.1, in SMD water unless another continuum is named, on B3LYP-D4's structures, which a learned potential proposed, and with B3LYP-D4's vibrations. Any CCSD(T) is Psi4 1.11's DLPNO, with MP2's correction to the basis limit and ωB97M-V's solvation. The separate reactants are the cluster alone, and the etchant with its waters, each at 1 mol/L but for water, which is pure. Every method's barrier is along the path whose top is the lowest found by ωB97M-V, though it may start from a minimum beside that path, and every method's highest free energy is on that same path, which needn't be the lowest by the other methods. These calculations missed their check against measurements. ωB97M-V's barriers are 13 kJ/mol (17%) off on average for molecules in water, and order 49 of 53 clearly different pairs rightly, but its differences are about as far off as the measured ones are large. Against films' etch rates it's 27 kJ/mol (30%) off for Si, Ge and their compounds, and 44 (54%) too low for metals' oxides. It orders only 24 of 35 clear pairs of films rightly, and wrongly makes nitride faster than silica in dilute HF, and Ge slower than Si in H₂O₂.", "In our oxidations by peroxides, ωB97M-V is on average 14 kJ/mol (about 12% of the barrier) above CCSD(T) at 100 highest saddles whose O–O is over 1.7 Å, by up to 49, but on average level with it at 292 shorter ones. So a barrier with a long O–O is probably too high, and its choice between two mechanisms with unlike O–O lengths is unreliable.", "The products' complex is the lowest oxidised form that was found, which may lie further steps beyond the last saddle.", "The etchant's parts start together, and the cost of bringing them together from a dilute bath is left out."], "members": [{"member": "SiH₃–H", "note": "Oxidation in several steps. Its zero leaves out the coming together of F⁻ and H₂O₂ from a dilute bath, whose free energy is −6 kJ/mol by ωB97M-V at 1 mol/L, from three waters round each.", "ωB97M-V": 140.5, "PBE0-D3(BJ)": 121.0, "r²SCAN-D4": 89.1, "LC-ωPBE-D3(BJ)": 161.0, "CCSD(T)": 136.4, "ωB97M-V in C-PCM": 128.5}, {"member": "Si(OH)₃–H", "note": "Oxidation in several steps. Its zero leaves out the coming together of F⁻ and H₂O₂ from a dilute bath, whose free energy is −6 kJ/mol by ωB97M-V at 1 mol/L, from three waters round each.", "ωB97M-V": 119.9, "PBE0-D3(BJ)": 96.8, "r²SCAN-D4": 74.1, "LC-ωPBE-D3(BJ)": 142.4, "CCSD(T)": 108.9, "ωB97M-V in C-PCM": 103.4}], "agreement": {"margin": 4.0, "all methods": {"on_each_member's_sign": {"agree": 2, "disagree": 0}, "on_each_pair's_order": {"agree": 1, "disagree": 0}}, "PBE0-D3(BJ) against ωB97M-V": {"on_each_member's_sign": {"agree": 2, "disagree": 0}, "on_each_pair's_order": {"agree": 1, "disagree": 0}, "mean_difference": -21.3, "mean_absolute_difference_as_percent_of_the_mean_size": 16.4, "mean_absolute_difference_in_changes_between_members_as_percent_of_their_mean_size": 17.5}, "r²SCAN-D4 against ωB97M-V": {"on_each_member's_sign": {"agree": 2, "disagree": 0}, "on_each_pair's_order": {"agree": 1, "disagree": 0}, "mean_difference": -48.6, "mean_absolute_difference_as_percent_of_the_mean_size": 37.3, "mean_absolute_difference_in_changes_between_members_as_percent_of_their_mean_size": 27.2}, "LC-ωPBE-D3(BJ) against ωB97M-V": {"on_each_member's_sign": {"agree": 2, "disagree": 0}, "on_each_pair's_order": {"agree": 1, "disagree": 0}, "mean_difference": 21.5, "mean_absolute_difference_as_percent_of_the_mean_size": 16.5, "mean_absolute_difference_in_changes_between_members_as_percent_of_their_mean_size": 9.7}, "CCSD(T) against ωB97M-V": {"on_each_member's_sign": {"agree": 2, "disagree": 0}, "on_each_pair's_order": {"agree": 1, "disagree": 0}, "mean_difference": -7.55, "mean_absolute_difference_as_percent_of_the_mean_size": 5.8, "mean_absolute_difference_in_changes_between_members_as_percent_of_their_mean_size": 33.5}, "ωB97M-V in C-PCM against ωB97M-V": {"on_each_member's_sign": {"agree": 2, "disagree": 0}, "on_each_pair's_order": {"agree": 1, "disagree": 0}, "mean_difference": -14.2, "mean_absolute_difference_as_percent_of_the_mean_size": 10.9, "mean_absolute_difference_in_changes_between_members_as_percent_of_their_mean_size": 21.8}}}, {"quantity": "the path's highest free energy above the separate reactants at 25 °C, in kJ/mol", "methods_and_checks": ["Each cluster is a free molecule, whose name gives the bond that breaks after a dash, or as atoms 1 and 2 of its SMILES, and one step's rate isn't a film's etch rate. The functionals' values are def2-TZVPD single points by PySCF 2.15.1, in SMD water unless another continuum is named, on B3LYP-D4's structures, which a learned potential proposed, and with B3LYP-D4's vibrations. Any CCSD(T) is Psi4 1.11's DLPNO, with MP2's correction to the basis limit and ωB97M-V's solvation. The separate reactants are the cluster alone, and the etchant with its waters, each at 1 mol/L but for water, which is pure. Every method's barrier is along the path whose top is the lowest found by ωB97M-V, though it may start from a minimum beside that path, and every method's highest free energy is on that same path, which needn't be the lowest by the other methods. These calculations missed their check against measurements. ωB97M-V's barriers are 13 kJ/mol (17%) off on average for molecules in water, and order 49 of 53 clearly different pairs rightly, but its differences are about as far off as the measured ones are large. Against films' etch rates it's 27 kJ/mol (30%) off for Si, Ge and their compounds, and 44 (54%) too low for metals' oxides. It orders only 24 of 35 clear pairs of films rightly, and wrongly makes nitride faster than silica in dilute HF, and Ge slower than Si in H₂O₂.", "In our oxidations by peroxides, ωB97M-V is on average 14 kJ/mol (about 12% of the barrier) above CCSD(T) at 100 highest saddles whose O–O is over 1.7 Å, by up to 49, but on average level with it at 292 shorter ones. So a barrier with a long O–O is probably too high, and its choice between two mechanisms with unlike O–O lengths is unreliable.", "The products' complex is the lowest oxidised form that was found, which may lie further steps beyond the last saddle.", "The etchant's parts start together, and the cost of bringing them together from a dilute bath is left out."], "members": [{"member": "SiH₃–H", "ωB97M-V": 140.5, "PBE0-D3(BJ)": 121.0, "r²SCAN-D4": 89.1, "LC-ωPBE-D3(BJ)": 161.0, "CCSD(T)": 136.4, "ωB97M-V in C-PCM": 128.5}, {"member": "Si(OH)₃–H", "ωB97M-V": 119.9, "PBE0-D3(BJ)": 96.8, "r²SCAN-D4": 74.1, "LC-ωPBE-D3(BJ)": 142.4, "CCSD(T)": 108.9, "ωB97M-V in C-PCM": 103.4}], "agreement": {"margin": 4.0, "all methods": {"on_each_member's_sign": {"agree": 2, "disagree": 0}, "on_each_pair's_order": {"agree": 1, "disagree": 0}}, "PBE0-D3(BJ) against ωB97M-V": {"on_each_member's_sign": {"agree": 2, "disagree": 0}, "on_each_pair's_order": {"agree": 1, "disagree": 0}, "mean_difference": -21.3, "mean_absolute_difference_as_percent_of_the_mean_size": 16.4, "mean_absolute_difference_in_changes_between_members_as_percent_of_their_mean_size": 17.5}, "r²SCAN-D4 against ωB97M-V": {"on_each_member's_sign": {"agree": 2, "disagree": 0}, "on_each_pair's_order": {"agree": 1, "disagree": 0}, "mean_difference": -48.6, "mean_absolute_difference_as_percent_of_the_mean_size": 37.3, "mean_absolute_difference_in_changes_between_members_as_percent_of_their_mean_size": 27.2}, "LC-ωPBE-D3(BJ) against ωB97M-V": {"on_each_member's_sign": {"agree": 2, "disagree": 0}, "on_each_pair's_order": {"agree": 1, "disagree": 0}, "mean_difference": 21.5, "mean_absolute_difference_as_percent_of_the_mean_size": 16.5, "mean_absolute_difference_in_changes_between_members_as_percent_of_their_mean_size": 9.7}, "CCSD(T) against ωB97M-V": {"on_each_member's_sign": {"agree": 2, "disagree": 0}, "on_each_pair's_order": {"agree": 1, "disagree": 0}, "mean_difference": -7.55, "mean_absolute_difference_as_percent_of_the_mean_size": 5.8, "mean_absolute_difference_in_changes_between_members_as_percent_of_their_mean_size": 33.5}, "ωB97M-V in C-PCM against ωB97M-V": {"on_each_member's_sign": {"agree": 2, "disagree": 0}, "on_each_pair's_order": {"agree": 1, "disagree": 0}, "mean_difference": -14.2, "mean_absolute_difference_as_percent_of_the_mean_size": 10.9, "mean_absolute_difference_in_changes_between_members_as_percent_of_their_mean_size": 21.8}}}]}